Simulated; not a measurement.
{"series": "Pt clusters on bare Si(100), with buckled dimers (p(2×2))", "what_changes": "the number of atoms", "about": "These values are gathered from the members' own records, and the series may have further members that aren't given here. A pair of members is compared in the methods that have both. The methods disagree on it if two put it in opposite orders, each by more than any stated margin, and it's otherwise too close to tell if one is within that margin. Signs are counted likewise. A percentage is null where the mean size is within the margin. Agreement between methods doesn't show that they're right.", "quantities": [{"quantity": "energy per atom over the bulk metal, in eV", "methods_and_checks": ["Slab DFT in our DFT code, on the lowest flat and heaped clusters that a search with learned potentials and DFT found. Each semilocal method relaxed those, and any hybrid's or VASP's values are single points. A positive binding is a gain. One that breaks or much stretches a bond of the slab counts as reacted, and is used only where no other was found, or where most clusters react. A cluster is heaped if an atom sits on top of others, or stands over 1.2 Å above one and clearly further from the slab, so an upright one counts. Any other is called flat, and can be tilted, puckered or even three-dimensional. Either may be a saddle. This method missed our own marks against measurements. In r²SCAN+rVV10, dimers' binding on metals had a median error of 47% (0.09 eV; always guessing the measured median gives 34%), too strong in 6 of 14, with the right sign in 10 of 11 changes over 0.1 eV. Lone atoms' binding, nearly all on metals, had a median error of 26% (0.53 eV; always guessing the measured median gives 15%), too strong in 21 of 26, with the right sign in 48 of 62 changes over 0.1 eV. Whether the flat cluster of six is the lower gave the observed wetting in 50 of 59 pairs, and wrongly said 'wets' in 9 and 'does not wet' in 0, while guessing that metals alone are wetted gets 50. No nitride, silica or passivated face was among these. The search can miss a form's lowest cluster, and the slab, its mesh or a sheet's cell can be too small. A search of twice the effort from another seed, on 25 random pairs whose surface mostly stays intact, ended over 0.1 eV lower for 8 of 129 structures and as much higher for 1 (by at most 1.2 eV, or 11% of that one's binding against free atoms). It found 6 forms that the first hadn't, and missed 3. With a denser mesh (and a metal one layer thicker) or a wider sheet, the binding per atom of 12 clusters of four against free atoms moved by at most 0.09 eV (2%). Heaped less flat moved by at most 0.11 eV (10% of its mean size), but for one case whose new search missed the lowest heap, by 2.0 eV."], "members": [{"member": "2 atoms", "note": "The cluster that the energies use lies wholly beneath the slab's top layer, so they say nothing of how the metal binds to this surface or wets it. The surface reacts, and a lower structure may well have been missed.", "r²SCAN+rVV10": -0.89, "PBEsol": -1.06, "rev-vdW-DF2": -0.75}, {"member": "3 atoms", "note": "The cluster that the energies use lies wholly beneath the slab's top layer, so they say nothing of how the metal binds to this surface or wets it. The surface reacts, and a lower structure may well have been missed.", "r²SCAN+rVV10": -0.48, "PBEsol": -0.68}], "agreement": {"margin": 0.04, "all methods": {"on_each_member's_sign": {"agree": 2, "disagree": 0}, "on_each_pair's_order": {"agree": 1, "disagree": 0}}, "PBEsol against r²SCAN+rVV10": {"on_each_member's_sign": {"agree": 2, "disagree": 0}, "on_each_pair's_order": {"agree": 1, "disagree": 0}, "mean_difference": -0.185, "mean_absolute_difference_as_percent_of_the_mean_size": 27.0, "mean_absolute_difference_in_changes_between_members_as_percent_of_their_mean_size": 7.3}}}]}